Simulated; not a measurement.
{"material": "Fd-3m MgAl₂O₄(100) on Fm-3m AgBr(100)", "family": "junctions of semiconductors and insulators", "design": {"substrate": "AgBr", "film": "MgAl2O4", "fit": 1}, "method": "One abrupt interface between two stoichiometric slabs in vacuum, at 0 K, with the film strained to the substrate. Indices are on the axes of each space group's standard setting. Each crystal was relaxed beforehand in r²SCAN+rVV10 in VASP. The learned potential PET-MAD ranked its faces and endings, and with D3 chose the arrangement, and but for magnetic metals and some other magnets set the film's thinning and inner displacements and each slab's far face, which DFT holds as they are. r²SCAN+rVV10 in our DFT code (PAW, 480 eV, dipole correction) relaxed up to 6 Å on each side of the interface, and the same atoms of each slab alone, for up to three pairs of endings. The values are those of the pair with the highest work of separation less the cost of its two cuts, which is the potential's less what the bare slabs gain in DFT. That pair's bare film is then compared, by its shape, with a table, made once beforehand, of the substrates that this library's calculations relaxed for the same cut of its face. Here the most like of them lies clearly above the lowest in a cell that tiles this one, of those with no more paired anions. So the film is also started from that lowest slab, strained to fit, and relaxed and run in the same way as the search's. It ends 0.82 J/m² lower, so the work of separation, the film's bare levels and the dipole are that film's. The field that carries the film's band edges to the interface in the joined cell is still fitted with the search's own film. Band edges are those of the unstrained bulk crystals in HSE06, plus any spin–orbit shift, lined up by the atoms' potentials in each slab's middle, and followed to the interface along any field there. The spin–orbit shifts of AgBr are from r²SCAN in VASP.", "check_against_measurements": {"summary": "The valence offsets were compared with published measurements on 103 pairs, whatever face was measured, and the conduction offsets on 40, many of them derived from measured gaps. They were 0.91 and 0.93 eV off (root mean square). Half of the valence offsets were within 0.38 eV, but 19 missed by over 1 eV, and the worst by 3.9 eV. Sorted afterwards, those with a face that is said to be made neutral by a partly filled plane, or with a warning of a field, did no better than predicting no change, and those with a gap of over 6 eV were about 1.2 eV off. The work and the dipole are unchecked. About a fifth of the library was added after this comparison: most of its magnets, ordered alloys and semimetals, every crystal of over 24 atoms, and those with Pr, Nd or a noble gas.", "properties": {"valence offset": {"bar": "missed, with a mean error in a change of 0.92 eV, against a bar of 0.35 and 1.76 for predicting no change", "least_change_taken_as_resolved": "0.95 eV"}, "conduction offset": {"bar": "missed, with a mean error in a change of 0.70 eV, against a bar of 0.35 and 1.42 for predicting no change", "least_change_taken_as_resolved": "0.95 eV"}}}, "known_limit": "Our DFT code often warns that a k-mesh, which is shifted off Γ, lacks the crystal's symmetry. For 107 bulk crystals with that warning, the HSE06 gaps were within 0.1 eV of VASP's. Its effect on the slabs is untested.", "warnings": ["Nothing tests how far the two crystals would react in time, or whether this interface could be grown. Other faces, endings or oxygen contents can give very different values."], "caution": "Some of these results are doubtful; see the notes after them.", "substrate": {"formula": "AgBr", "space_group": "Fm-3m", "lattice_lengths_A": [5.74, 5.74, 5.74], "face": "(100)", "cells_in_the_ending": 1, "outer_planes_before_relaxing": "AgBr, AgBr at 2.9 Å", "on_the_relaxed_bare_face": "each element's outermost atom lies at a depth of 0.0 Å for Br and 0.4 Å for Ag", "hse06_gap_eV": 1.94, "r2scan_rvv10_gap_without_spin_orbit_coupling_eV": 1.24, "spin_orbit_coupling_included": true, "bare_ionisation_energy_eV": 6.05, "bare_electron_affinity_eV": 4.11}, "film": {"formula": "MgAl2O4", "space_group": "Fd-3m", "lattice_lengths_A": [8.062, 8.062, 8.062], "face": "(100)", "cells_in_the_ending": 1, "outer_planes_before_relaxing": "AlO₂, Mg at 1.1 Å, Al₂O₄ at 2.1 Å (the cut goes through a plane of Al₂O₄, and leaves it partly filled, with AlO₂)", "on_the_relaxed_bare_face": "each element's outermost atom lies at a depth of 0.0 Å for O, 1.0 Å for Al and 1.2 Å for Mg", "note": "The lattice lengths are the unstrained crystal's, and the bare levels the strained film's.", "hse06_gap_eV": 7.27, "r2scan_rvv10_gap_without_spin_orbit_coupling_eV": 6.22, "spin_orbit_coupling_included": false, "bare_ionisation_energy_eV": 8.96, "bare_electron_affinity_eV": 1.69}, "fit": "1 cell of MgAl₂O₄(100) on 2 of AgBr(100), with [01-1] along [001], in 32.9 Å² and 95 atoms; the film is strained by +0.7% and +0.7% in the plane and −0.7% along its normal", "values": {"valence_offset_eV": null, "conduction_offset_eV": null, "work_of_separation_J_per_m2": null, "shortest_distance_across_A": null, "interface_dipole_eV": null, "alignment": null}, "standard_errors": {}, "definitions": {"valence_offset_eV": "The film's valence edge less the substrate's.", "conduction_offset_eV": "The film's conduction edge less the substrate's.", "work_of_separation_J_per_m2": "The energy to part the interface into two relaxed slabs, with the film still strained.", "shortest_distance_across_A": "The shortest distance between an atom of the substrate and one of the film.", "interface_dipole_eV": "How far joining raises the film's levels against the substrate's, from where a common vacuum level puts them."}, "search": ["AgBr ends, before relaxing and in one cell of its face, in AgBr, AgBr at 2.9 Å", "MgAl₂O₄ ends, before relaxing and in one cell of its face, in AlO₂, Mg at 1.1 Å, Al₂O₄ at 2.1 Å (the cut goes through a plane of Al₂O₄, and leaves it partly filled, with AlO₂)"], "other_endings": [], "bonding": null, "structure": {"cell_A": [[4.059, 4.059, 0.0], [-4.059, 4.059, 0.0], [0.0, 0.0, 56.0]], "symbols": "Ag Br Ag Br Ag Br Ag Br Ag Br Ag Br Ag Br Ag Br Ag Br Ag Br Ag Br Ag Br Ag Br Ag Br Ag Br Ag Br O Al O Mg O O Al Al O O Mg O O Al Al O O Mg O O Al Al O O Mg O O Al Al O O Mg O O Al Al O O Mg O O Al Al O O Mg O O Al Al O O Mg O O Al Al O O Mg O Al O", "substrate_atoms": 32, "positions_from_the_learned_potential_A": [[2.03, 2.05, 7.86], [-0.0, 0.02, 7.56], [0.01, 0.01, 10.42], [2.04, 2.04, 10.63], [2.03, 2.03, 13.45], [0.0, 0.0, 13.45], [0.0, 0.0, 16.32], [2.03, 2.03, 16.32], [2.03, 2.03, 19.19], [0.0, 0.0, 19.19], [0.0, 0.0, 22.06], [2.03, 2.03, 22.06], [-2.03, 5.99, 25.06], [0.08, 7.98, 24.96], [-3.18, 4.6, 27.48], [-1.03, 6.11, 28.86], [-2.03, 2.05, 7.86], [-0.0, 4.08, 7.56], [0.01, 4.07, 10.42], [-2.02, 2.04, 10.63], [-2.03, 2.03, 13.45], [0.0, 4.06, 13.45], [-0.0, 4.06, 16.32], [-2.03, 2.03, 16.32], [2.03, 6.09, 19.19], [-0.0, 4.06, 19.19], [-0.0, 4.06, 22.06], [2.03, 6.09, 22.06], [-1.84, 1.95, 24.78], [0.09, 4.05, 24.95], [-0.11, 3.22, 28.62], [-1.93, 1.97, 27.47], [0.99, 2.7, 48.44], [0.57, 4.16, 47.81], [-0.11, 5.71, 47.9], [-2.1, 5.63, 47.29], [-1.48, 2.18, 46.21], [0.98, 4.38, 46.07], [0.71, 6.4, 46.17], [2.85, 4.47, 45.85], [-1.17, 6.63, 45.85], [-3.38, 4.31, 46.11], [-0.28, 3.24, 45.05], [3.02, 4.33, 44.05], [0.7, 6.55, 44.17], [-3.19, 4.38, 44.04], [-1.2, 6.42, 44.02], [-1.31, 4.49, 43.95], [0.94, 2.23, 43.92], [1.8, 5.43, 43.02], [-1.31, 6.29, 42.13], [-3.11, 4.49, 42.13], [0.83, 2.34, 42.03], [-1.2, 4.37, 42.03], [-1.08, 2.46, 41.93], [0.72, 4.26, 41.93], [-0.18, 7.42, 41.03], [-1.08, 4.26, 40.13], [0.72, 2.46, 40.13], [0.83, 4.37, 40.03], [-1.2, 2.34, 40.03], [2.75, 4.49, 39.93], [0.95, 6.29, 39.93], [-2.21, 5.39, 39.03], [-1.31, 2.23, 38.13], [0.95, 4.49, 38.13], [0.83, 6.4, 38.03], [2.86, 4.37, 38.03], [-1.08, 6.52, 37.93], [-3.34, 4.26, 37.93], [-0.18, 3.36, 37.03], [2.97, 4.26, 36.13], [0.72, 6.52, 36.13], [-3.23, 4.37, 36.03], [-1.2, 6.4, 36.03], [-1.31, 4.49, 35.93], [0.95, 2.23, 35.93], [1.81, 5.35, 35.03], [-1.31, 6.29, 34.12], [-3.11, 4.48, 34.13], [0.84, 2.35, 34.03], [-1.2, 4.38, 34.03], [-1.08, 2.46, 34.02], [0.69, 4.24, 33.89], [-0.13, 7.36, 33.02], [-1.15, 4.2, 32.05], [0.65, 2.4, 32.15], [0.76, 4.38, 31.91], [-1.25, 2.29, 32.22], [2.83, 4.47, 31.89], [1.03, 6.22, 31.99], [-2.47, 5.22, 30.92], [1.08, 4.16, 30.13], [2.8, 4.16, 30.08], [0.25, 0.75, 29.63]], "relaxed_positions_A": [[2.03, 2.05, 7.86], [-0.0, 0.02, 7.56], [0.01, 0.01, 10.42], [2.04, 2.04, 10.63], [2.03, 2.03, 13.45], [0.0, 0.0, 13.45], [0.0, 0.0, 16.32], [2.03, 2.03, 16.32], [2.03, 2.03, 19.19], [0.0, 0.0, 19.19], [0.0, 0.0, 22.06], [2.03, 2.03, 22.06], [-2.0, 6.01, 25.03], [0.07, 8.02, 24.96], [-3.18, 4.62, 27.46], [-1.06, 6.11, 28.84], [-2.03, 2.05, 7.86], [-0.0, 4.08, 7.56], [0.01, 4.07, 10.42], [-2.02, 2.04, 10.63], [-2.03, 2.03, 13.45], [0.0, 4.06, 13.45], [0.0, 4.06, 16.32], [-2.03, 2.03, 16.32], [2.03, 6.09, 19.19], [0.0, 4.06, 19.19], [0.0, 4.06, 22.06], [2.03, 6.09, 22.06], [-1.9, 1.95, 24.79], [0.08, 4.02, 24.94], [-0.1, 3.21, 28.62], [-1.96, 1.98, 27.49], [0.99, 2.7, 48.45], [0.57, 4.16, 47.82], [-0.11, 5.71, 47.91], [-2.1, 5.63, 47.3], [-1.48, 2.18, 46.22], [0.98, 4.37, 46.08], [0.71, 6.4, 46.18], [2.85, 4.46, 45.86], [-1.17, 6.62, 45.86], [-3.38, 4.3, 46.12], [-0.28, 3.24, 45.06], [3.02, 4.33, 44.06], [0.7, 6.55, 44.18], [-3.19, 4.37, 44.05], [-1.2, 6.42, 44.03], [-1.31, 4.48, 43.96], [0.94, 2.22, 43.93], [1.8, 5.43, 43.03], [-1.31, 6.29, 42.14], [-3.11, 4.48, 42.14], [0.83, 2.34, 42.04], [-1.2, 4.37, 42.04], [-1.08, 2.45, 41.94], [0.72, 4.26, 41.94], [-0.18, 7.41, 41.04], [-1.08, 4.25, 40.14], [0.72, 2.46, 40.14], [0.83, 4.37, 40.04], [-1.2, 2.34, 40.04], [2.75, 4.49, 39.94], [0.95, 6.28, 39.94], [-2.21, 5.38, 39.04], [-1.31, 2.23, 38.14], [0.95, 4.48, 38.14], [0.83, 6.4, 38.04], [2.86, 4.37, 38.04], [-1.08, 6.51, 37.94], [-3.34, 4.26, 37.94], [-0.18, 3.35, 37.04], [2.97, 4.25, 36.14], [0.72, 6.52, 36.14], [-3.23, 4.37, 36.04], [-1.2, 6.4, 36.04], [-1.31, 4.49, 35.94], [0.95, 2.22, 35.94], [1.81, 5.35, 35.04], [-1.31, 6.28, 34.12], [-3.11, 4.47, 34.14], [0.84, 2.34, 34.03], [-1.2, 4.38, 34.03], [-1.08, 2.45, 34.02], [0.69, 4.24, 33.89], [-0.13, 7.35, 33.01], [-1.15, 4.21, 32.05], [0.66, 2.4, 32.14], [0.76, 4.38, 31.91], [-1.25, 2.29, 32.21], [2.82, 4.46, 31.89], [1.03, 6.22, 31.99], [-2.47, 5.21, 30.91], [1.07, 4.16, 30.13], [2.79, 4.17, 30.06], [0.23, 0.77, 29.63]], "largest_force_eV_per_A": 0.036}, "notes_on_the_results": {"warnings": ["MgAl₂O₄'s bare levels, and so the dipole, are those of its partly filled plane, and may be far from a real surface's. So may the line-up, where the crystals hardly bond.", "The joined cell has rearranged, moving an atom of Br in AgBr by 1.4 Å, and another search could end elsewhere.", "Alone, the slab of MgAl₂O₄ has rearranged, moving an atom of O by 2.8 Å. Its bare levels are that slab's, and the work is measured against it.", "The joined cell is the search's own, and wasn't started again from the lower bare film, so it may not be the lowest. A lower one would have a higher work, and could have another line-up and dipole.", "The comparison with measurements had each search's own bare slabs and joined cell, so it doesn't test a work that is found this way."], "why_null": "Values of valence_offset_eV, conduction_offset_eV, work_of_separation_J_per_m2, shortest_distance_across_A, interface_dipole_eV, alignment and bonding that aren't known to be sound are left out."}, "run_times": ["structure search with the learned potential PET-MAD and D3 (95 atoms): 215 s on 16 vCPUs (AMD EPYC).", "r²SCAN+rVV10 potentials and edges of a bulk crystal in our DFT code, 2 runs (2 to 14 atoms): 4 to 5 s each on 16 vCPUs (AMD EPYC).", "HSE06 band edges of a bulk crystal in our DFT code, 2 runs (2 to 14 atoms): 5 to 11 s each on 16 vCPUs (AMD EPYC, Intel Xeon).", "r²SCAN+rVV10 relaxation of a slab in our DFT code, 3 runs (32 to 95 atoms): 63 to 357 s each on 16 vCPUs (AMD EPYC, Intel Xeon).", "r²SCAN+rVV10 single point of a slab in our DFT code, 3 runs (32 to 95 atoms): 19 to 116 s each on 16 vCPUs (AMD EPYC).", "r²SCAN+rVV10 relaxation of the film that starts from the table's slab in our DFT code (63 atoms): 110 s on 16 vCPUs (Intel Xeon).", "r²SCAN+rVV10 single point of the film that starts from the table's slab in our DFT code (63 atoms): 51 s on 16 vCPUs (Intel Xeon).", "HSE06 band edges of AgBr, at listed points and over the zone, in our DFT code (2 atoms): 10 s on 16 vCPUs (AMD EPYC).", "HSE06 band edges of MgAl₂O₄, at listed points and over the zone, in our DFT code (14 atoms): 17 s on 16 vCPUs (AMD EPYC)."]}